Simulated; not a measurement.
{"reaction": "SiH3OCH3 + BH3 → SiH4 + BH2OCH3", "what": "Exchange of ligands in the gas: CH3O on Si changes places with H on the B of BH3.", "about": "One reaction of two uncharged molecules in the gas. The first is a precursor for atomic layer or chemical vapour deposition, a fragment of one or the product of its earlier exchanges, and the other a co-reactant, etchant, by-product or radical that it may meet. Such reactions run where doses overlap, and are only analogues of those on a surface. The reaction was listed by rule, so the same pair may react faster in another way, and its molecules may never have been made. Each is taken as a monomer, though some, such as BH3 and many of Al's, dimerise. Formulas show which atoms are joined, and no multiple bonds.", "method": {"program": "PySCF 2.15.1, in Gaussian basis sets with density fitting. Elements beyond Kr have scalar-relativistic core potentials, and lighter ones no relativity.", "search": "The learned potential OrbMol-v2 searched each molecule's shapes, conformers and spins. It sought the path from random guesses with the bonds half made, and by drawing the free molecules together, and followed each saddle down on both sides. Isomers of one complex are taken to interconvert freely.", "structures": "The lowest few forms of each molecule and the lowest path's saddles were relaxed in ωB97X-D3(BJ), in def2-TZVP with def2-SVP on C and H. So were that path's intermediates, and the reactants' complex and the deepest one where the potential binds them by over 34 kJ/mol, in one whole spin. That functional also gave the harmonic vibrations (by finite differences), the dipoles, the Mayer bond orders and the Hirshfeld charges, whose free atoms are spherical, spin-restricted Hartree–Fock ones.", "energies": "Single points on those structures in def2-TZVPD, with no counterpoise correction. ωB97M-V is the main method, and each molecule has the spin that is lowest in it. Open shells are unrestricted, and so is a singlet saddle, pair's complex or molecule with a partly filled d shell, where ωB97X-D3(BJ) finds that lower. Those states were tested for stability only in that functional, from which the others start. The d⁰ molecules of Cr, Ru and Os were tested too, unless a doubt says otherwise, but are taken as open shells only where all four functionals prefer that by 8 kJ/mol or more, since exact exchange favours it. Other singlet molecules are restricted and untested. r²SCAN has no exact exchange, and usually puts barriers too low. Spin–orbit coupling is left out, but for the levels of free O, OH and halogen atoms, which are from separate first-order PBE0 runs in our DFT code.", "CCSD(T)": "On restricted Hartree–Fock orbitals with a frozen core, in def2-TZVPP, plus MP2's change on going to def2-QZVPP. It isn't extrapolated to a complete basis. Transition metals' outer s and p shells, and the d shells of Ga to Br and In to I, are correlated in these valence bases with no counterpoise correction, which overbinds their saddles and complexes (by up to 26 kJ/mol, or 39%, in a few tests in MP2).", "thermal_terms": "Ideal gases at 1 bar, of rigid rotors with unscaled harmonic vibrations, each in one conformer. The entropy of modes under about 100 cm⁻¹ is damped by Grimme's formula. All the methods share these terms.", "rates": "Transition-state theory from the free reactants over each saddle, with Eckart's tunnelling. That is in series with their meeting, as hard spheres 5 Å across, and with the products' parting, by detailed balance with such a meeting (or for a single product, with its falling apart at kT/h). They're forward rates, in the limit of high pressure, with any complex in a steady state. An error of 10 kJ/mol changes one eightfold at 300 °C. The shared entropies' error can be tenfold too, and isn't in the spread."}, "known_errors": ["Against measurements on small molecules, ωB97M-V missed three of our five marks. Its reaction enthalpies are off by 7 kJ/mol on average (8%) in 27 cases with no transition metal, which passed, and by 20 (24%) in 14 with one, which missed. Its 16 rates of abstraction are off threefold on average, which passed. Its 12 other rates are off twentyfold, and their changes between like cases by 106%, which missed. The worst are its only two of transition metals: Ti(NMe2)4 with NH3 is ten million times too slow, for no known reason, and Fe(CO)4 with H2, which changes spin, 20,000 times too fast. Its 20 activation energies are off by 7 kJ/mol (42%), which missed. In that order CCSD(T), which lacks that Ti case, is off by 6%, 16%, elevenfold, eightfold and 21%. Four more cases have no calculated rate. Nearly all the rates are of silanes and germanes, and none is of Mo, W, Ru, Rh or Ir, nor of an exchange between centres, a silylation, an addition to an oxo or a transfer of O.", "In 47 random cases with a rate, most of them small, a separate search from other random starts gave one over ten times higher in 1 (2%), by 300,000 times, and over ten times lower in 2.", "DFT refines only the potential's lowest saddle for a stage, unless that fails. "], "molecules": {"SiH3OCH3": {"spin": "singlet", "reacting_bonds": ["Si–O 1.65 Å, order 1.13"], "charges_e": ["Si +0.38"], "dipole_D": 1.22, "symmetry_number": 1}, "BH3": {"spin": "singlet", "reacting_bonds": ["B–H 1.20 Å, order 0.98"], "charges_e": ["B +0.18"], "dipole_D": 0.0, "symmetry_number": 6}, "SiH4": {"spin": "singlet", "reacting_bonds": ["Si–H 1.48 Å, order 0.96"], "charges_e": ["Si +0.29"], "dipole_D": 0.0, "symmetry_number": 12}, "BH2OCH3": {"spin": "singlet", "reacting_bonds": ["B–O 1.34 Å, order 1.38"], "charges_e": ["B +0.19"], "dipole_D": 1.76, "symmetry_number": 1}}, "reaction_enthalpy_at_298_K_kJ_mol": {"ωB97M-V": -71.8, "PW6B95-D3(BJ)": -77.4, "PBE0-D3(BJ)": -77.5, "r²SCAN-D4": -75.3, "CCSD(T)": -69.7, "range": "7.8 kJ/mol, 10% of their mean size", "signs": "agree"}, "of_which_zero_point_kJ_mol": 4.2, "reaction_entropy_at_298_K_J_mol_K": -11.7, "ωB97M-V_reaction_free_energy_at_1_bar_kJ_mol": {"100 °C": -67.6, "200 °C": -66.5, "300 °C": -65.3, "400 °C": -64.2}, "paths": [{"whole_spin": "singlet", "tries": 192, "path": "The lowest found. A lower one may exist.", "stages": [{"saddle_between": "the reactants' complex and the products' complex, by descents in DFT", "imaginary_mode_cm-1": "197i", "enthalpy_over_the_free_reactants_at_298_K_kJ_mol": {"ωB97M-V": -7.3, "PW6B95-D3(BJ)": -18.4, "PBE0-D3(BJ)": -24.0, "r²SCAN-D4": -18.6, "CCSD(T)": -1.3, "range": "22.7 kJ/mol, 163% of their mean size", "signs": "too near zero to tell"}, "of_which_zero_point_kJ_mol": 15.8, "entropy_at_298_K_J_mol_K": -155.1, "parting": ["Si–O 2.09 Å, order 0.38", "B–H 1.38 Å, order 0.41"], "forming": ["Si–H 1.59 Å, order 0.56", "B–O 1.48 Å, order 0.84"], "other_bonds_between_the_two": ["Si–B 2.34 Å, order 0.23"], "charge_on_the_first_reactants_atoms_e": 0.09, "structure_Å": "C 0.00 0.00 0.00; H 1.02 -0.18 0.38; H -0.05 1.01 -0.44; H -0.71 -0.06 0.84; O -0.35 -0.94 -1.00; Si 1.03 -1.61 -2.42; H 0.12 -1.01 -3.41; H 1.92 -2.51 -3.23; H 2.00 -0.77 -1.67; B -0.29 -2.37 -0.64; H 0.40 -2.63 0.31; H 0.45 -2.89 -1.69; H -1.30 -3.00 -0.80"}], "lowest_complexes_found": [{"what": "the reactants' complex", "enthalpy_over_the_free_reactants_at_298_K_kJ_mol": {"ωB97M-V": -70.3, "PW6B95-D3(BJ)": -72.7, "PBE0-D3(BJ)": -75.9, "r²SCAN-D4": -73.8, "range": "5.6 kJ/mol, 8% of their mean size", "signs": "agree"}, "entropy_at_298_K_J_mol_K": -144.9, "parting": ["Si–O 1.70 Å, order 0.89", "B–H 1.22 Å, order 0.91"], "forming": ["Si–H 2.54 Å, order 0.06", "B–O 1.64 Å, order 0.51"], "charge_on_the_first_reactants_atoms_e": 0.31}]}], "rates": {"°C": [100, 200, 300, 400], "log10_rate_constant_cm3_per_molecule_and_s": {"ωB97M-V": [-13.5, -13.5, -13.6, -13.5], "PW6B95-D3(BJ)": [-11.9, -12.3, -12.5, -12.7], "PBE0-D3(BJ)": [-11.2, -11.7, -12.0, -12.3], "r²SCAN-D4": [-11.9, -12.3, -12.5, -12.7], "CCSD(T)": [-14.3, -14.2, -14.1, -14.0], "range": [3.1, 2.5, 2.1, 1.7]}, "ωB97M-V_log10_chance_per_collision": [-4.3, -4.4, -4.5, -4.5], "ωB97M-V_limited_at_300_°C_by": "a saddle", "ωB97M-V_tunnelling_factor_at_the_highest_saddle": [1.0, 1.0, 1.0, 1.0]}, "doubts": ["Some of these results are doubtful; see the notes after them."], "notes_on_the_results": {"doubts": ["Its highest saddle lies below the free reactants in electronic energy, where transition-state theory overstates the rate. No barrier was sought on the way into the complex before it."]}, "run_times": ["search over shapes, conformers and spins, with the learned potential OrbMol-v2, 4 runs (4 to 9 atoms): 12 to 20 s each on 4 vCPUs (AMD EPYC, Intel Xeon).", "ωB97X-D3(BJ) relaxations and vibrations, and single points in four functionals, in PySCF, 4 runs (4 to 9 atoms): 14 to 119 s each on 4 vCPUs (AMD EPYC, Intel Xeon).", "search for a reaction's path, with the learned potential OrbMol-v2, 2 runs (13 atoms): 216 to 522 s each on 16 vCPUs (AMD EPYC).", "ωB97X-D3(BJ) saddle search and vibrations, and single points in four functionals, in PySCF (13 atoms): 689 s on 8 vCPUs (AMD EPYC).", "ωB97X-D3(BJ) relaxation of a complex, its vibrations, and single points in four functionals, in PySCF (13 atoms): 292 s on 8 vCPUs (AMD EPYC).", "CCSD(T) in a triple-zeta basis, and MP2 in that and a quadruple-zeta one, in PySCF (13 atoms): 295 s on 8 vCPUs (AMD EPYC).", "CCSD(T) in a triple-zeta basis, and MP2 in that and a quadruple-zeta one, in PySCF, 4 runs (4 to 9 atoms): 5 to 110 s each on 4 vCPUs (AMD EPYC, Intel Xeon)."]}